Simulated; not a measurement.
{"material": "P4/mmm CoPt(101) on P-3m1 SrMg₂Bi₂(0001)", "family": "metals on semiconductors and insulators", "design": {"substrate": "SrMg2Bi2", "film": "CoPt", "fit": 1}, "method": "One abrupt interface between two stoichiometric slabs in vacuum, at 0 K, with the film strained to the substrate. Indices are on the axes of each space group's standard setting. Each crystal was relaxed beforehand in r²SCAN+rVV10 in VASP. The learned potential PET-MAD ranked its faces and endings, and with D3 chose the arrangement, and but for magnetic metals and some other magnets set the film's thinning and inner displacements and each slab's far face, which DFT holds as they are. r²SCAN+rVV10 in our DFT code (PAW, 480 eV, dipole correction) relaxed up to 6 Å on each side of the interface, and the same atoms of each slab alone, for up to three pairs of endings. The values are those of the pair with the highest work of separation less the cost of its two cuts, which is the potential's less what the bare slabs gain in DFT. Band edges are those of the unstrained bulk crystals in HSE06, plus any spin–orbit shift, lined up by the atoms' potentials in each slab's middle, and followed to the interface along any field there. The spin–orbit shifts of SrMg₂Bi₂ are HSE06's own, on that build. They're how far the whole zone's edges move, against the mean potential, when the coupling is turned on.", "check_against_measurements": {"summary": "The barriers were compared with published measurements on 249 pairs, whatever face was measured and with a pair's two barriers related by its measured gap, and were 0.45 eV off for electrons and 0.53 for holes (root mean square), with the largest misses on wide gaps. Their differences between two substrates under one metal beat predicting none, though for electrons only narrowly without the gaps of over 5 eV, but those between two metals on one substrate didn't: they were 0.44 eV off against 0.38, though 70% of those measured at 0.2 eV or more had the right sign. The works were compared with those of 62 pairs, mostly from liquid drops on ceramics or glass and then raised by 28% (the median by which the solid metals' calculated surface energies exceed their liquids' measured surface tensions), and were 0.76 J/m² too high on average, most of all on nitrides, SiC and diamond, and their differences were worse than predicting none (1.04 against 0.54 J/m²). The dipole is unchecked. Where two metals' barriers were calculated to differ by 0.65 eV or more, the measured difference was typically a third of that, so a ranking of metals is the calculation's, and may not hold in real contacts. The 25 electron barriers that were calculated at 0.6 eV or less, with 1.5 eV or more for holes, were 0.5 eV too low on average. About a fifth of the library was added after this comparison: most of its magnets, ordered alloys and semimetals, every crystal of over 24 atoms, and those with Pr, Nd or a noble gas. Eleven electron barriers with those metals, seven of them Cr's, were then 0.77 eV off, or 0.43 without Cr on BN, which was 2.2 eV too low. Three more were stopped unfinished.", "properties": {"electron barrier": {"bar": "missed, with an error in a change of substrate of 0.63 eV, against a bar of 0.40 and 1.31 for predicting no change", "least_change_taken_as_resolved": "0.65 eV"}, "hole barrier": {"bar": "missed, with an error in a change of substrate of 0.80 eV, against a bar of 0.40 and 1.71 for predicting no change", "least_change_taken_as_resolved": "0.8 eV"}}, "failed": {"a barrier's change between two metals on one substrate": "an error of 0.44 eV, against a bar of 0.40 and 0.38 for predicting no change", "work of separation": "an error in a change of 1.04 J/m², against a bar of 0.45 and 0.54 for predicting no change"}}, "known_limit": "Against measurements of liquid metals on crystals with a gap, this method's works of separation did worse than predicting no change. They are those of ideal, clean faces, and can be many times the measured ones, above all on diamond, SiC and nitrides.", "warnings": ["Nothing tests how far the two crystals would react in time, or whether this interface could be grown. Other faces, endings or oxygen contents can give very different values."], "caution": "Some of these results are doubtful; see the notes after them.", "substrate": {"formula": "SrMg2Bi2", "space_group": "P-3m1", "lattice_lengths_A": [4.796, 4.796, 7.939], "face": "(0001)", "cells_in_the_ending": 1, "outer_planes_before_relaxing": "Mg, Bi at 1.0 Å, Sr at 3.0 Å", "on_the_relaxed_bare_face": "each element's outermost atom lies at a depth of 0.0 Å for Mg, 0.6 Å for Bi and 2.7 Å for Sr", "hse06_gap_eV": 0.48, "r2scan_rvv10_gap_without_spin_orbit_coupling_eV": 1.14, "spin_orbit_coupling_included": true, "bare_ionisation_energy_eV": 3.39, "bare_electron_affinity_eV": 2.91}, "film": {"formula": "CoPt", "space_group": "P4/mmm", "lattice_lengths_A": [2.672, 2.672, 3.711], "face": "(101)", "cells_in_the_ending": 1, "outer_planes_before_relaxing": "CoPt, CoPt at 2.2 Å", "on_the_relaxed_bare_face": "each element's outermost atom lies at a depth of 0.0 Å for Pt and 0.1 Å for Co", "note": "The lattice lengths are the unstrained crystal's, and the bare levels the strained film's.", "bare_work_function_eV": 4.96}, "fit": "3 cells of CoPt(101) on 2 of SrMg₂Bi₂(0001), with [10-1] along [11-20], in 39.8 Å² and 66 atoms; the film is strained by +4.9% and +3.6% in the plane and −4.7% along its normal", "values": {"electron_barrier_eV": 0.35, "hole_barrier_eV": 0.13, "work_of_separation_J_per_m2": 1.83, "shortest_distance_across_A": 2.6, "interface_dipole_eV": 1.71}, "standard_errors": {}, "definitions": {"electron_barrier_eV": "The substrate's conduction edge less the Fermi level.", "hole_barrier_eV": "The Fermi level less the substrate's valence edge.", "work_of_separation_J_per_m2": "The energy to part the interface into two relaxed slabs, with the film still strained.", "shortest_distance_across_A": "The shortest distance between an atom of the substrate and one of the film.", "interface_dipole_eV": "How far joining raises the film's levels against the substrate's, from where a common vacuum level puts them."}, "search": ["the learned potential PET-MAD, with D3's dispersion, relaxed 32 placings, and has a work of separation of 2.28 J/m² for this one", "SrMg₂Bi₂ ends, before relaxing and in one cell of its face, in Mg, Bi at 1.0 Å, Sr at 3.0 Å", "CoPt ends, before relaxing and in one cell of its face, in CoPt, CoPt at 2.2 Å", "CoPt's (101) is (111) on the fcc-like axes that are often used for it", "the potential has no spin, and was given Ni in place of Co", "in the search, ferromagnetic CoPt kept its bulk's structure throughout"], "other_endings": [], "bonding": "shortest distance across 2.60 Å (Pt–Mg, the film's atom first); contacts within 1.17 times their covalent radii and 0.7 Å of both atoms' shortest: Pt–Mg 7.5 per nm² at 2.60–2.62 Å, Co–Mg 7.5 per nm² at 2.66–2.72 Å, Pt–Bi 7.5 per nm² at 2.99–3.05 Å, Co–Bi 5.0 per nm² at 3.18–3.19 Å", "structure": {"cell_A": [[4.796, 0.0, 0.0], [0.0, 8.307, 0.0], [0.0, 0.0, 48.0]], "symbols": "Mg Bi Sr Bi Mg Mg Bi Sr Bi Mg Mg Bi Sr Bi Mg Mg Bi Sr Bi Mg Mg Bi Sr Bi Mg Mg Bi Sr Bi Mg Co Pt Co Pt Co Pt Co Pt Co Pt Co Pt Co Pt Co Pt Co Pt Co Pt Co Pt Co Pt Co Pt Co Pt Co Pt Co Pt Co Pt Co Pt", "substrate_atoms": 30, "positions_from_the_learned_potential_A": [[2.4, 1.39, 7.26], [4.8, 2.77, 7.83], [0.0, 0.0, 9.96], [2.4, 1.38, 11.99], [4.8, 2.77, 12.95], [2.4, 1.38, 14.94], [4.8, 2.77, 15.9], [0.0, 0.0, 17.92], [2.4, 1.38, 19.93], [4.8, 2.77, 20.89], [2.4, 1.38, 22.88], [4.8, 2.77, 23.84], [4.79, 8.29, 25.82], [2.39, 1.39, 27.85], [0.02, 2.74, 28.39], [4.79, 5.54, 7.26], [2.4, 6.92, 7.83], [2.4, 4.16, 9.96], [4.8, 5.54, 11.99], [2.4, 6.92, 12.95], [4.8, 5.54, 14.94], [2.4, 6.92, 15.9], [2.4, 4.15, 17.92], [4.8, 5.54, 19.93], [2.4, 6.92, 20.89], [4.8, 5.54, 22.88], [2.4, 6.92, 23.84], [2.41, 4.16, 25.83], [0.03, 5.52, 27.99], [2.4, 6.93, 28.36], [2.19, 1.38, 40.74], [4.58, 2.76, 40.74], [3.82, 1.38, 38.67], [1.43, 2.76, 38.67], [0.67, 1.38, 36.6], [3.06, 2.76, 36.6], [2.3, 1.38, 34.54], [4.7, 2.76, 34.54], [3.94, 1.38, 32.47], [1.54, 2.76, 32.47], [0.78, 1.38, 30.4], [3.18, 2.76, 30.4], [2.19, 4.15, 40.74], [4.58, 5.53, 40.74], [3.82, 4.15, 38.67], [1.43, 5.53, 38.67], [0.67, 4.15, 36.6], [3.06, 5.53, 36.6], [2.3, 4.15, 34.54], [4.7, 5.53, 34.54], [3.94, 4.15, 32.47], [1.54, 5.53, 32.47], [0.78, 4.15, 30.4], [3.18, 5.53, 30.4], [2.19, 6.91, 40.74], [4.58, 8.3, 40.74], [3.82, 6.91, 38.67], [1.43, 8.3, 38.67], [0.67, 6.91, 36.6], [3.06, 8.3, 36.6], [2.3, 6.91, 34.54], [4.7, 8.3, 34.54], [3.94, 6.91, 32.47], [1.54, 8.3, 32.47], [0.78, 6.91, 30.4], [3.18, 8.3, 30.4]], "relaxed_positions_A": [[2.4, 1.39, 7.26], [4.8, 2.77, 7.83], [0.0, 0.0, 9.96], [2.4, 1.38, 11.99], [4.8, 2.77, 12.95], [2.4, 1.38, 14.94], [4.8, 2.77, 15.9], [0.0, 0.0, 17.92], [2.4, 1.38, 19.93], [4.8, 2.77, 20.89], [2.4, 1.38, 22.88], [4.8, 2.77, 23.84], [4.79, 8.31, 25.78], [2.42, 1.38, 27.77], [0.04, 2.79, 28.38], [4.79, 5.54, 7.26], [2.4, 6.92, 7.83], [2.4, 4.16, 9.96], [4.8, 5.54, 11.99], [2.4, 6.92, 12.95], [4.8, 5.54, 14.94], [2.4, 6.92, 15.9], [2.4, 4.15, 17.92], [4.8, 5.54, 19.93], [2.4, 6.92, 20.89], [4.8, 5.54, 22.88], [2.4, 6.92, 23.84], [2.4, 4.15, 25.77], [-0.03, 5.54, 27.76], [2.35, 6.9, 28.38], [2.17, 1.36, 40.85], [4.57, 2.74, 40.85], [3.81, 1.36, 38.79], [1.41, 2.74, 38.79], [0.65, 1.36, 36.72], [3.05, 2.74, 36.72], [2.31, 1.38, 34.64], [4.69, 2.75, 34.63], [3.94, 1.44, 32.49], [1.57, 2.77, 32.56], [0.72, 1.35, 30.56], [3.12, 2.75, 30.35], [2.17, 4.13, 40.85], [4.57, 5.51, 40.85], [3.81, 4.13, 38.79], [1.41, 5.51, 38.79], [0.65, 4.13, 36.72], [3.05, 5.51, 36.72], [2.31, 4.17, 34.61], [4.71, 5.52, 34.57], [3.93, 4.05, 32.48], [1.64, 5.55, 32.5], [0.75, 4.17, 30.54], [3.32, 5.51, 30.38], [2.17, 6.9, 40.85], [4.57, 8.28, 40.85], [3.81, 6.9, 38.79], [1.41, 8.28, 38.79], [0.65, 6.9, 36.72], [3.05, 8.28, 36.72], [2.31, 6.89, 34.61], [4.71, 8.29, 34.62], [3.9, 6.97, 32.5], [1.59, 8.3, 32.55], [0.7, 6.93, 30.53], [3.21, 8.32, 30.38]], "largest_force_eV_per_A": 0.04}, "notes_on_the_results": {"warnings": ["The comparison with measurements had no search of the whole zone, and took every spin–orbit shift from r²SCAN, so it doesn't test how the edges of SrMg₂Bi₂ are found here."]}, "run_times": ["structure search with the learned potential PET-MAD and D3 (66 atoms): 79 s on 16 vCPUs (AMD EPYC).", "r²SCAN+rVV10 potentials and edges of a bulk crystal in our DFT code (5 atoms): 5 s on 16 vCPUs (AMD EPYC).", "HSE06 band edges of a bulk crystal in our DFT code (5 atoms): 10 s on 16 vCPUs (AMD EPYC).", "r²SCAN+rVV10 relaxation of a slab in our DFT code, 3 runs (30 to 66 atoms): 36 to 1,528 s each on 16 vCPUs (Intel Xeon).", "r²SCAN+rVV10 single point of a slab in our DFT code, 3 runs (30 to 66 atoms): 43 to 1,016 s each on 16 vCPUs (Intel Xeon).", "HSE06 band edges of SrMg₂Bi₂, at listed points and over the zone, in our DFT code (5 atoms): 22 s on 16 vCPUs (Intel Xeon).", "HSE06 band edges of SrMg₂Bi₂ over the zone, without and with spin–orbit coupling, each started from r²SCAN, in our DFT code (5 atoms): 219 s on 16 vCPUs (Intel Xeon)."]}